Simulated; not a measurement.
{"formula": "TiV4S8", "space_group": "P6_3/mmc", "property": "orbital make-up of the electronic states", "method": {"name": "r²SCAN, with Löwdin's projections of the states", "program": "our DFT code", "known_error": "In our tests on 61 crystals, our DFT code and VASP agreed within 0.05 eV on a centre and 1 point on a share nine times in ten, but another choice of orbitals often changes a share by 10 to 60% of itself, and typically moves a centre by 0.1 eV, or by 0.3 for an early metal's d and 0.7 for a metal's p."}, "notes": ["Our DFT code projects the states on free atoms' orbitals, made orthogonal by Löwdin's method, and our own script averages over energy, so counts and shares are approximate.", "A shell's centre is the mean energy of the middle 80% of its filled states, over all its element's atoms, and its marks are the means around their 10% and 90% points. Its count includes its share of the bonds, so a formally empty shell has one too.", "Energies are from the Fermi level, and states are counted down to −17 eV. A shell may have gaps between its marks, so its centre is a mean and needn't be a level. Weight in a distant band can pull a mark far out, and the centre too.", "Densities of states are of both spins, and are converged to about 5%, except beside narrow peaks and in dips. Those at the Fermi level are averaged over about 0.1 eV, so beside a steep edge they take in its tail.", "The rest of the states lies in shells that aren't named, such as most elements' outer s, or in no orbital, as between the atoms. Most metals' empty p shells aren't projected on, so their neighbours' counts and shares take in part of that weight.", "The remaining notes are on the crystal's structure and ground state.", "Without a U, r²SCAN can turn an insulating sulfide or selenide with moments into a metal, as r²SCAN did GaV₄S₈ in our tests, though most such metals had no gap in HSE06 either."], "caution": "The crystal's structure or ground state is in some doubt; see the notes after the results.", "values": {"filled_shells": {"Ti 3d": {"electrons_per_atom": 2.7, "centre_eV": -3.31, "lower_mark_eV": null, "upper_mark_eV": -0.3}, "V 3d": {"electrons_per_atom": 3.9, "centre_eV": -2.46, "lower_mark_eV": -6.8, "upper_mark_eV": -0.4}, "S 3p": {"electrons_per_atom": 4.5, "centre_eV": -4.02, "lower_mark_eV": -6.1, "upper_mark_eV": -2.1}}, "states_at_the_fermi_level_per_eV_per_atom": 0.26, "mean_states_per_eV_per_atom_in_ranges_from_the_fermi_level": {"−1.5 to 0 eV": 0.42, "−0.3 to 0 eV": 0.44, "0 to 0.3 eV": 0.47, "0 to 1.5 eV": 0.61}, "shares_at_the_fermi_level_percent": {"V 3d": 47, "Ti 3d": 38, "S 3p": 11, "the rest": 4}, "states_at_the_fermi_level_per_eV_per_atom_of_its_element": {"Ti 3d": 1.31, "V 3d": 0.4, "S 3p": 0.045}}, "structure": {"cell": {"a": 6.432, "c": 12.065}, "sites": [["Ti", "2a", 0, 0, 0], ["V", "2b", 0, 0, 0.25], ["V", "6h", 0.4929, 0.9858, 0.25], ["S", "4f", "1/3", "2/3", 0.1263], ["S", "12k", 0.1671, 0.3342, 0.6292]], "relaxed_in": "r²SCAN", "starting_structure": "a guess, made by putting other elements into another crystal's structure, and relaxing or resizing it with learned potentials"}, "ground_state": {"method": "r²SCAN", "program": "our DFT code", "energy_above_hull_meV_per_atom": 76, "magnetic_order": "ferrimagnetic", "kind_of_order_is_decided_in_this_method": false}, "notes_on_the_results": {"notes": ["Part of Ti 3d lies far down, among the s bands, which pull its lower mark down to −8.4 eV, so that isn't given as a value.", "Within 1.5 eV of the Fermi level the density of states, per eV and atom and averaged over about 0.1 eV, is highest (1.21) at the upper end of that range. Within 1.5 eV of the Fermi level it is lowest (0.055) at −1.30 eV.", "The remaining notes are on the crystal's structure and ground state.", "DFT often gives a metal weak moments that the real one lacks, so this one's may not be real.", "In its magnetic order, a distortion shifts atoms by up to 0.02 Å, which is averaged out in the structure that is given."]}, "run_times": {"this_property": ["Our DFT code, r²SCAN single point with density of states (26 atoms, 147 k-points, 864-point k-mesh for the density of states, spin-polarised): 13 min on 16 vCPUs (AMD EPYC)."]}}